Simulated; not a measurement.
{"material": "Pa-3 PdAs₂(100) on I4/mmm SnF₄(001)", "family": "metals on semiconductors and insulators", "design": {"substrate": "SnF4", "film": "PdAs2", "fit": 1}, "method": "One abrupt interface between two stoichiometric slabs in vacuum, at 0 K, with the film strained to the substrate. Indices are on the axes of each space group's standard setting. Each crystal was relaxed beforehand in r²SCAN+rVV10 in VASP. The learned potential PET-MAD ranked its faces and endings, and with D3 chose the arrangement, and but for magnetic metals and some other magnets set the film's thinning and inner displacements and each slab's far face, which DFT holds as they are. r²SCAN+rVV10 in our DFT code (PAW, 480 eV, dipole correction) relaxed up to 6 Å on each side of the interface, and the same atoms of each slab alone, for up to three pairs of endings. The values are those of the pair with the highest work of separation less the cost of its two cuts, which is the potential's less what the bare slabs gain in DFT. Band edges are those of the unstrained bulk crystals in HSE06, plus any spin–orbit shift from r²SCAN in VASP, lined up by the atoms' potentials in each slab's middle, and followed to the interface along any field there.", "check_against_measurements": {"summary": "The barriers were compared with published measurements on 249 pairs, whatever face was measured and with a pair's two barriers related by its measured gap, and were 0.45 eV off for electrons and 0.53 for holes (root mean square), with the largest misses on wide gaps. Their differences between two substrates under one metal beat predicting none, though for electrons only narrowly without the gaps of over 5 eV, but those between two metals on one substrate didn't: they were 0.44 eV off against 0.38, though 70% of those measured at 0.2 eV or more had the right sign. The works were compared with those of 62 pairs, mostly from liquid drops on ceramics or glass and then raised by 28% (the median by which the solid metals' calculated surface energies exceed their liquids' measured surface tensions), and were 0.76 J/m² too high on average, most of all on nitrides, SiC and diamond, and their differences were worse than predicting none (1.04 against 0.54 J/m²). The dipole is unchecked. Where two metals' barriers were calculated to differ by 0.65 eV or more, the measured difference was typically a third of that, so a ranking of metals is the calculation's, and may not hold in real contacts. The 25 electron barriers that were calculated at 0.6 eV or less, with 1.5 eV or more for holes, were 0.5 eV too low on average. About a fifth of the library was added after this comparison: most of its magnets, ordered alloys and semimetals, every crystal of over 24 atoms, and those with Pr, Nd or a noble gas. Eleven electron barriers with those metals, seven of them Cr's, were then 0.77 eV off, or 0.43 without Cr on BN, which was 2.2 eV too low. Three more were stopped unfinished.", "properties": {"electron barrier": {"bar": "missed, with an error in a change of substrate of 0.63 eV, against a bar of 0.40 and 1.31 for predicting no change", "least_change_taken_as_resolved": "0.65 eV"}, "hole barrier": {"bar": "missed, with an error in a change of substrate of 0.80 eV, against a bar of 0.40 and 1.71 for predicting no change", "least_change_taken_as_resolved": "0.8 eV"}}, "failed": {"a barrier's change between two metals on one substrate": "an error of 0.44 eV, against a bar of 0.40 and 0.38 for predicting no change", "work of separation": "an error in a change of 1.04 J/m², against a bar of 0.45 and 0.54 for predicting no change"}}, "known_limit": "Against measurements of liquid metals on crystals with a gap, this method's works of separation did worse than predicting no change. They are those of ideal, clean faces, and can be many times the measured ones, above all on diamond, SiC and nitrides. Our DFT code often warns that a k-mesh, which is shifted off Γ, lacks the crystal's symmetry. For 107 bulk crystals with that warning, the HSE06 gaps were within 0.1 eV of VASP's. Its effect on the slabs is untested.", "warnings": ["Nothing tests whether the two crystals would react, or whether this interface could be grown. Other faces, endings or oxygen contents can give very different values."], "caution": "Some of these results are doubtful; see the notes after them.", "substrate": {"formula": "SnF4", "space_group": "I4/mmm", "lattice_lengths_A": [4.065, 4.065, 7.606], "face": "(001)", "cells_in_the_ending": 1, "outer_planes_before_relaxing": "F, SnF₂ at 1.9 Å", "hse06_gap_eV": 5.54, "r2scan_rvv10_gap_without_spin_orbit_coupling_eV": 4.07, "spin_orbit_coupling_included": true, "bare_ionisation_energy_eV": 12.5, "bare_electron_affinity_eV": 6.96}, "film": {"formula": "PdAs2", "space_group": "Pa-3", "lattice_lengths_A": [6.01, 6.01, 6.01], "face": "(100)", "cells_in_the_ending": 1, "outer_planes_before_relaxing": "As₂, Pd₂ at 0.7 Å, As₂ at 1.4 Å", "note": "The lattice lengths are the unstrained crystal's, and the bare levels the strained film's.", "bare_work_function_eV": 5.25}, "fit": "1 cell of PdAs₂(100) on 2 of SnF₄(001), with [001] along [110], in 33.0 Å² and 74 atoms; the film is strained by −4.3% and −4.3% in the plane and +3.1% along its normal", "values": {"electron_barrier_eV": 0.12, "hole_barrier_eV": 5.42, "work_of_separation_J_per_m2": 0.38, "shortest_distance_across_A": 2.58, "interface_dipole_eV": -1.83}, "standard_errors": {"electron_barrier_eV": 0.2, "hole_barrier_eV": 0.2, "interface_dipole_eV": 0.2}, "definitions": {"electron_barrier_eV": "The substrate's conduction edge less the Fermi level.", "hole_barrier_eV": "The Fermi level less the substrate's valence edge.", "work_of_separation_J_per_m2": "The energy to part the interface into two relaxed slabs, with the film still strained.", "shortest_distance_across_A": "The shortest distance between an atom of the substrate and one of the film.", "interface_dipole_eV": "How far joining raises the film's levels against the substrate's, from where a common vacuum level puts them.", "standard_errors": "Rough allowances for tied endings, a field in a slab, charge in r²SCAN's bands or a semimetal's gap on the k-mesh. They aren't statistical, and leave out the method's own error."}, "search": ["the learned potential PET-MAD, with D3's dispersion, relaxed 32 placings, and has a work of separation of 0.61 J/m² for this one", "SnF₄ ends, before relaxing and in one cell of its face, in F, SnF₂ at 1.9 Å", "PdAs₂ ends, before relaxing and in one cell of its face, in As₂, Pd₂ at 0.7 Å, As₂ at 1.4 Å"], "other_endings": [], "bonding": "shortest distance across 2.58 Å (Pd–F, the film's atom first); contacts within 1.17 times their covalent radii and 0.7 Å of both atoms' shortest: none", "structure": {"cell_A": [[4.065, 4.065, 0.0], [-4.065, 4.065, 0.0], [0.0, 0.0, 44.8]], "symbols": "F Sn F F F F Sn F F F F Sn F F F F Sn F F F F Sn F F F F Sn F F F F Sn F F F F Sn F F F F Sn F F F F Sn F F F As As Pd Pd As As As As Pd Pd As As As As Pd Pd As As As As Pd Pd As As", "substrate_atoms": 50, "positions_from_the_learned_potential_A": [[4.05, 4.07, 6.58], [-0.0, 8.13, 8.46], [-0.0, 2.03, 8.44], [-2.04, 4.06, 8.45], [4.06, 4.07, 10.35], [2.03, 2.03, 10.48], [2.03, 2.03, 12.37], [-2.03, 4.06, 12.37], [0.0, 2.03, 12.37], [2.03, 2.03, 14.27], [0.0, 0.0, 14.28], [0.0, 0.0, 16.18], [0.0, 2.03, 16.18], [-2.03, 4.06, 16.18], [4.06, 4.06, 18.08], [2.03, 2.03, 18.08], [2.03, 2.03, 19.98], [-2.03, 4.06, 19.98], [0.0, 2.03, 19.98], [2.02, 2.05, 21.9], [-3.97, 3.98, 21.92], [0.0, 0.01, 23.8], [0.01, 2.04, 23.77], [-2.03, 4.05, 24.1], [-0.22, 0.26, 25.7], [-0.01, 4.07, 6.58], [-0.0, 4.06, 8.46], [-0.0, 6.09, 8.44], [2.03, 4.06, 8.45], [-0.0, 4.07, 10.35], [2.03, 6.1, 10.48], [-2.03, 2.03, 12.37], [2.03, 4.06, 12.37], [0.0, 6.1, 12.37], [2.03, 6.1, 14.27], [0.0, 4.06, 14.28], [0.0, 4.06, 16.18], [0.0, 6.1, 16.18], [2.03, 4.06, 16.18], [-0.0, 4.06, 18.08], [-2.03, 2.03, 18.08], [-2.03, 2.03, 19.98], [2.03, 4.06, 19.98], [0.0, 6.1, 19.98], [-2.02, 2.02, 21.9], [-0.09, 4.16, 21.92], [0.01, 4.07, 23.8], [-0.01, 6.11, 24.1], [2.04, 4.08, 23.77], [0.25, 3.85, 25.7], [0.51, 3.63, 38.21], [-0.44, 0.52, 38.22], [1.57, 1.61, 37.27], [1.59, 5.65, 37.27], [-1.29, 3.62, 36.63], [-0.46, 6.86, 36.63], [1.58, 4.77, 34.99], [0.69, 1.6, 34.99], [3.62, 3.65, 34.22], [-0.44, 3.64, 34.22], [-2.47, 2.54, 33.44], [-1.55, 5.68, 33.44], [0.49, 3.64, 31.89], [-0.44, 0.5, 31.89], [1.59, 1.6, 31.12], [1.59, 5.67, 31.12], [-1.36, 3.63, 30.35], [-0.45, 6.79, 30.34], [1.57, 4.78, 28.75], [0.7, 1.59, 28.75], [-0.44, 7.65, 28.07], [-0.5, 3.64, 28.07], [-2.47, 2.48, 27.19], [-1.6, 5.67, 27.19]], "relaxed_positions_A": [[4.05, 4.07, 6.58], [-0.0, 8.13, 8.46], [-0.0, 2.03, 8.44], [-2.04, 4.06, 8.45], [4.06, 4.07, 10.35], [2.03, 2.03, 10.48], [2.03, 2.03, 12.37], [-2.03, 4.06, 12.37], [0.0, 2.03, 12.37], [2.03, 2.03, 14.27], [0.0, 0.0, 14.28], [0.0, 0.0, 16.18], [0.0, 2.03, 16.18], [-2.03, 4.06, 16.18], [4.06, 4.06, 18.08], [2.03, 2.03, 18.08], [2.03, 2.03, 19.98], [-2.03, 4.06, 19.98], [0.0, 2.03, 19.98], [2.02, 2.05, 21.88], [-3.97, 3.99, 21.9], [0.0, 0.02, 23.78], [0.01, 2.05, 23.72], [-2.02, 4.07, 24.03], [-0.22, 0.27, 25.68], [-0.01, 4.07, 6.58], [-0.0, 4.06, 8.46], [-0.0, 6.09, 8.44], [2.03, 4.06, 8.45], [-0.0, 4.07, 10.35], [2.03, 6.1, 10.48], [-2.03, 2.03, 12.37], [2.03, 4.06, 12.37], [0.0, 6.1, 12.37], [2.03, 6.1, 14.27], [0.0, 4.06, 14.28], [0.0, 4.06, 16.18], [0.0, 6.1, 16.18], [2.03, 4.06, 16.18], [0.0, 4.06, 18.08], [-2.03, 2.03, 18.08], [-2.03, 2.03, 19.98], [2.03, 4.06, 19.98], [0.0, 6.1, 19.98], [-2.02, 2.03, 21.88], [-0.08, 4.16, 21.9], [0.02, 4.07, 23.79], [-0.0, 6.11, 24.03], [2.04, 4.08, 23.72], [0.27, 3.86, 25.68], [0.48, 3.6, 38.22], [-0.47, 0.49, 38.22], [1.54, 1.58, 37.28], [1.57, 5.61, 37.28], [-1.31, 3.59, 36.64], [-0.48, 6.83, 36.64], [1.55, 4.74, 34.99], [0.66, 1.56, 34.99], [3.6, 3.61, 34.23], [-0.46, 3.61, 34.23], [-2.5, 2.5, 33.45], [-1.57, 5.65, 33.45], [0.45, 3.61, 31.9], [-0.46, 0.46, 31.9], [1.56, 1.58, 31.12], [1.57, 5.64, 31.12], [-1.38, 3.59, 30.36], [-0.49, 6.76, 30.36], [1.58, 4.8, 28.77], [0.72, 1.59, 28.77], [-0.44, 7.66, 28.14], [-0.48, 3.63, 28.14], [-2.47, 2.5, 27.2], [-1.58, 5.67, 27.2]], "largest_force_eV_per_A": 0.03}, "notes_on_the_results": {"warnings": ["The Fermi level has reached r²SCAN's own conduction band, whose carriers hold it back, so the barriers are less sure. The edges are read just behind the relaxed atoms."]}, "run_times": ["structure search with the learned potential PET-MAD and D3 (74 atoms): 173 s on 16 vCPUs (AMD EPYC).", "r²SCAN+rVV10 potentials and edges of a bulk crystal in our DFT code (5 atoms): 5 s on 16 vCPUs (AMD EPYC).", "HSE06 band edges of a bulk crystal in our DFT code (5 atoms): 6 s on 16 vCPUs (AMD EPYC).", "r²SCAN+rVV10 relaxation of a slab in our DFT code, 3 runs (24 to 74 atoms): 35 to 185 s each on 16 vCPUs (AMD EPYC, Intel Xeon).", "r²SCAN+rVV10 single point of a slab in our DFT code, 3 runs (24 to 74 atoms): 29 to 147 s each on 16 vCPUs (AMD EPYC)."]}